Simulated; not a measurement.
{"formula": "FrKH2", "space_group": "R-3m", "property": "band gap", "method": {"name": "HSE06, without phonons or spin–orbit coupling, but for the values that name the coupling", "program": "dft", "known_error": "In our tests on 150 semiconductors to which it gave 1 to 4 eV, HSE06 missed the measured gap by 0.3 eV on average, and was up to about 1 eV too narrow in ionic ones."}, "notes": ["The change that spin–orbit coupling makes to the gap is from HSE06 made self-consistent with it.", "The remaining notes are on the crystal's structure and ground state.", "Nearly all the compounds of Fr from which the hull is built are copies of like elements' compounds, so a missing competing phase is likelier than usual."], "values": {"band_gap_eV": 3.06, "gap_type": "direct", "valence_top_at": "Γ", "conduction_bottom_at": "Γ", "least_direct_gap_eV": 3.06, "band_gap_with_spin_orbit_eV": 3.02, "least_direct_gap_with_spin_orbit_eV": 3.02}, "structure": {"cell": {"a": 4.228, "c": 21.177}, "sites": [["Fr", "3a", 0, 0, 0], ["K", "3b", 0, 0, 0.5], ["H", "6c", 0, 0, 0.2388]], "relaxed_in": "r²SCAN+rVV10", "starting_structure": "a guess, made by putting other elements into another crystal's structure, with its cell estimated from like compounds, by learned potentials and a fit to DFT's volumes"}, "ground_state": {"method": "r²SCAN+rVV10", "program": "dft", "energy_above_hull_meV_per_atom": 23, "band_gap_eV": 2.47, "band_gap_with_spin_orbit_eV": 2.45, "magnetic_order": "none"}, "run_times": {"this_property": ["HSE06 single point with band energies (4 atoms, 108 k-points, bands at 1 k-point): 8 s on 16 vCPUs (Intel Xeon).", "HSE06 single point (4 atoms, 32 k-points): 9 s on 16 vCPUs (Intel Xeon).", "HSE06+SOC single point (4 atoms, 32 k-points): 65 s on 16 vCPUs (Intel Xeon).", "Together these used 22 vCPU-minutes."]}}